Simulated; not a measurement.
{"series": "Adsorption of SiMe3Cl on AlN(0001)", "what_changes": "how the surface is ended", "about": "These values are gathered from the members' own records, and the series may have further members that aren't given here. A pair of members is compared in the methods that have both. The methods disagree on it if two put it in opposite orders, each by more than any stated margin, and it's otherwise too close to tell if one is within that margin. Signs are counted likewise. A percentage is null where the mean size is within the margin. Agreement between methods doesn't show that they're right.", "quantities": [{"quantity": "adsorption energy, in eV", "methods_and_checks": ["Plane-wave PAW DFT, with one adsorbate in a periodic slab's cell. A learned potential proposed the poses, r²SCAN+rVV10 relaxed the best, and the other functionals took its lowest structure, which they relaxed again on metals and left as it was elsewhere, so another form may be lower in them. Each value is for the lowest structure found in which the adsorbate stays whole, counted from the clean slab and the free adsorbate, and is negative for binding. A member that reacted in every start, or in effect in its lowest structure, is missing. Reactions weren't searched for and no barrier was calculated, so a member with no remark on a lower product may be only metastable too. Members can also differ in their cell, as each one's coverage shows, and unlike surfaces in their slab's thickness and in how fully they're ended."], "members": [{"member": "AlN(0001), with three F for every four top Al atoms", "note": "1.0 per nm²; Cl bonded to the surface's Al at 2.33 Å, with 6 Al–F bonds of the slab opened; the search also met a lower product of a reaction, at -2.11 eV in r²SCAN+rVV10; its class is unchecked against measurements", "r²SCAN+rVV10": -1.86, "rev-vdW-DF2": -1.37, "RPBE-D3": -1.52, "HSE06-D3": -2.05, "ωB97M-V": -1.68}, {"member": "AlN(0001), with NH₂ on three in four of the top Al atoms and NH₃ on the rest", "note": "1.0 per nm²; no bond to the surface; its class is unchecked against measurements", "r²SCAN+rVV10": -0.42, "rev-vdW-DF2": -0.37, "RPBE-D3": -0.42, "HSE06-D3": -0.47, "ωB97M-V": -0.46}, {"member": "AlN(0001), with OH on three in four of the top Al atoms and H₂O on the rest", "note": "1.0 per nm²; hydrogen-bonded; counted from a metastable form of the clean slab; its class is unchecked against measurements", "r²SCAN+rVV10": -0.46, "rev-vdW-DF2": -0.4, "RPBE-D3": -0.43, "HSE06-D3": -0.5, "ωB97M-V": -0.48}], "agreement": {"margin": 0.05, "all methods": {"on_each_member's_sign": {"agree": 3, "disagree": 0}, "on_each_pair's_order": {"agree": 2, "disagree": 0, "too_close_to_tell": 1}}, "rev-vdW-DF2 against r²SCAN+rVV10": {"on_each_member's_sign": {"agree": 3, "disagree": 0}, "on_each_pair's_order": {"agree": 2, "disagree": 0, "too_close_to_tell": 1}, "mean_difference": 0.2, "mean_absolute_difference_as_percent_of_the_mean_size": 21.9, "mean_absolute_difference_in_changes_between_members_as_percent_of_their_mean_size": 30.6}, "RPBE-D3 against r²SCAN+rVV10": {"on_each_member's_sign": {"agree": 3, "disagree": 0}, "on_each_pair's_order": {"agree": 2, "disagree": 0, "too_close_to_tell": 1}, "mean_difference": 0.123, "mean_absolute_difference_as_percent_of_the_mean_size": 13.5, "mean_absolute_difference_in_changes_between_members_as_percent_of_their_mean_size": 23.6}, "HSE06-D3 against r²SCAN+rVV10": {"on_each_member's_sign": {"agree": 3, "disagree": 0}, "on_each_pair's_order": {"agree": 2, "disagree": 0, "too_close_to_tell": 1}, "mean_difference": -0.0933, "mean_absolute_difference_as_percent_of_the_mean_size": 10.2, "mean_absolute_difference_in_changes_between_members_as_percent_of_their_mean_size": 10.4}, "ωB97M-V against r²SCAN+rVV10": {"on_each_member's_sign": {"agree": 3, "disagree": 0}, "on_each_pair's_order": {"agree": 2, "disagree": 0, "too_close_to_tell": 1}, "mean_difference": 0.04, "mean_absolute_difference_as_percent_of_the_mean_size": 8.8, "mean_absolute_difference_in_changes_between_members_as_percent_of_their_mean_size": 15.3}}}]}